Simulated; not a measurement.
{"property": "how strain changes a point defect's energies", "host": "zinc-blende BN", "formula": "BN", "defect": "C on a site of N paired with S on a site of N", "symbol": "C_N–S_N", "method": "Plane-wave PAW DFT, in a supercell of 256 sites with one k-point away from Γ, Gaussian smearing of 0.01 eV and no symmetry, at 0 K and without vibrations, dispersion or spin–orbit coupling. Each charge starts from its own lowest site, structure and spin, which a search of many sites, rebonded shapes and random moves had found in r²SCAN and HSE06, without strain and with an older build. HSE06 relaxed the atoms to 0.005 eV/Å without strain, and to 0.01 at each strain of the series. DD-r²SCAN and r²SCAN each moved the atoms again, without strain. Each method has its own lattice and elastic constants, and its cutoff's middle is 510 eV in HSE06, 570 eV in DD-r²SCAN and 570 eV in r²SCAN. DD-r²SCAN is a dielectric-dependent global hybrid on r²SCAN, whose 22.4% of exact exchange is the inverse of r²SCAN's optical permittivity. G₀W₀ gives only the slope of the host's gap, on r²SCAN's orbitals and lattice and among 6×6×6 k-points. Each relaxed cell was searched for lower electronic states, with an open shell's net spin held. A strained one starts from the unstrained structure and magnetic order, so another form may come lower under strain. Dipoles come from the stress less the perfect supercell's, averaged over the defect's own symmetry. Charged formation energies have Kumagai and Oba's correction, with r²SCAN's static permittivity and its slope in the strain. Their dipoles take the band edge's own slope, in place of the program's estimated offset.", "known_error": "Against measurements, and as a share of their mean size, HSE06 missed the volumes of 12 dopants in Si, Ge, GaAs and diamond by 20% on average, the pressure shifts of 16 levels in Si, Ge, GaAs and InP by 19%, and the traceless dipoles of 6 defects in Si and diamond by 26%, with every clear sign right. Most of those levels' shifts are largely the band's own. No other host was checked, and so no oxide or nitride.", "definitions": "Strain and stress are positive in tension. The conventional cell's a lies along x and its b in the plane of x and y, and tensors are listed as xx, yy, zz, yz, xz and xy. The elastic dipole is minus the formation energy's slope in the strain, with the atoms' chemical potentials fixed. The relaxation volume is that energy's slope in the pressure, where 1 Å³ is 6.24 meV/GPa. It's the crystal's change of volume at a fixed number of sites. An atom's listed neighbours are only its nearest, and may leave out bonds that are over about a tenth longer. A charged defect's values depend on where its electrons go, and have the Fermi level tied to the valence band's top unless they name the conduction band. Where a strain splits either edge, dipoles and slopes take its mean, while the series takes the highest valence state and the lowest conduction one. Under biaxial strain the crystal is a film on the named plane with a free face, and under uniaxial stress a bar along the named direction with free sides, both by linear elasticity. Slopes are for the printed orientation under each equivalent plane or direction. The series takes at each sign the one that lowers the energy most, as if the defect could turn. Each charge is oriented and turned by itself, so the difference of two charges' printed slopes needn't be a level's.", "notes": [], "host_crystal": {"space_group": "F-43m", "a_b_c_Å": {"HSE06": [3.596, 3.596, 3.596], "DD-r²SCAN": [3.592, 3.592, 3.592], "r²SCAN": [3.61, 3.61, 3.61]}, "volume_per_atom_Å3": {"HSE06": 5.81, "DD-r²SCAN": 5.79, "r²SCAN": 5.88}, "bulk_modulus_GPa": {"HSE06": 404, "DD-r²SCAN": 411, "r²SCAN": 390}, "elastic_constants_in_HSE06_GPa": {"C11": 841, "C12": 186, "C44": 482}, "band_gap_eV": {"HSE06": 5.8, "DD-r²SCAN": 6.7, "r²SCAN": 5.0}, "gap_under_pressure_meV_per_GPa": {"HSE06": 3.3, "DD-r²SCAN": 3.8, "r²SCAN": 3.3, "G₀W₀": 5.0}, "dipole_to_add_per_unit_charge_for_the_conduction_band_in_HSE06_eV": [1.3, 1.3, 1.3, 0.0, 0.0, 0.0]}, "states": [{"charge": 1, "net_spin_μB": 1, "structure_in_HSE06": {"point_group_within_0.04_Å": "m", "in_words": "One S has 4 B at 1.79 to 1.80 Å, and lies on a site of N, which in the perfect crystal has 4 neighbours at a mean 1.56 Å. One C has 4 B at 1.57 to 1.70 Å, and lies on a site of N, which in the perfect crystal has 4 neighbours at a mean 1.56 Å. The largest moments, in μB, are 0.32 on C and 0.11 on B.", "nearest_atoms_Å": ["S 0.88 -0.88 -0.03", "C -0.88 0.88 0.03", "B 0.03 1.82 0.89", "B -0.13 0.13 -1.13", "B -1.82 -0.03 0.89", "B -1.83 1.83 -1.01", "B -0.13 -1.93 1.00", "B 1.93 0.13 1.00", "B 1.93 -1.93 -1.06"]}, "Bader_charges_and_volumes_in_HSE06": "S -1.32 e and 13.4 Å³; C -2.13 e and 10.6 Å³; the perfect host's B +2.24 e and 1.5 Å³; the perfect host's N -2.24 e and 10.1 Å³", "elastic_dipole_eV": {"HSE06": [25.4, 25.4, 31.5, 0.2, -0.2, 4.7], "DD-r²SCAN": [26.2, 26.2, 32.3, 0.1, -0.1, 4.6], "r²SCAN": [25.2, 25.2, 30.8, 0.3, -0.3, 4.3]}, "relaxation_volume_Å3": {"HSE06": 10.9, "DD-r²SCAN": 11.0, "r²SCAN": 11.1}, "relaxation_volume_with_the_Fermi_level_at_the_conduction_band_Å3": {"HSE06": 11.4, "DD-r²SCAN": 11.6, "r²SCAN": 11.6}, "slopes_of_the_formation_energy": {"meV_per_%_of_biaxial_strain": {"(0 0 1)": {"HSE06": -368, "DD-r²SCAN": -384, "r²SCAN": -373}, "(0 1 0), (1 0 0)": {"HSE06": -456, "DD-r²SCAN": -472, "r²SCAN": -454}}, "meV_per_%_of_strain_under_uniaxial_stress": {"[1 1 0], [1 0 -1], [0 1 1]": {"HSE06": -232, "DD-r²SCAN": -239, "r²SCAN": -231}, "[1 -1 0]": {"HSE06": -139, "DD-r²SCAN": -148, "r²SCAN": -145}, "[0 1 -1], [1 0 1]": {"HSE06": -229, "DD-r²SCAN": -237, "r²SCAN": -225}}}}, {"charge": 0, "net_spin_μB": 0, "structure_in_HSE06": {"point_group_within_0.04_Å": "m", "in_words": "One S has 4 B at 1.77 to 1.78 Å, and lies on a site of N, which in the perfect crystal has 4 neighbours at a mean 1.56 Å. One C has 4 B at 1.54 to 1.56 Å, and lies on a site of N, which in the perfect crystal has 4 neighbours at a mean 1.56 Å.", "nearest_atoms_Å": ["S 0.91 -0.91 -0.01", "C -0.91 0.91 0.01", "B -0.11 0.11 -1.04", "B -1.80 1.80 -0.89", "B 0.01 1.80 0.90", "B -1.80 -0.01 0.90", "B 1.94 -1.94 -1.01", "B -0.11 -1.94 1.03", "B 1.94 0.11 1.03"]}, "Bader_charges_and_volumes_in_HSE06": "S -1.42 e and 13.4 Å³; C -2.55 e and 10.9 Å³", "elastic_dipole_eV": {"HSE06": [27.2, 27.2, 27.4, 0.0, 0.0, 0.5], "DD-r²SCAN": [27.9, 27.9, 28.1, 0.0, 0.0, 0.5], "r²SCAN": [26.9, 26.9, 27.0, 0.0, 0.0, 0.4]}, "relaxation_volume_Å3": {"HSE06": 10.8, "DD-r²SCAN": 10.9, "r²SCAN": 11.1}, "slopes_of_the_formation_energy": {"meV_per_%_of_biaxial_strain": {"(0 0 1)": {"HSE06": -423, "DD-r²SCAN": -438, "r²SCAN": -424}, "(0 1 0), (1 0 0)": {"HSE06": -426, "DD-r²SCAN": -440, "r²SCAN": -426}}, "meV_per_%_of_strain_under_uniaxial_stress": {"[1 1 0]": {"HSE06": -219, "DD-r²SCAN": -226, "r²SCAN": -218}, "[1 -1 0]": {"HSE06": -208, "DD-r²SCAN": -216, "r²SCAN": -209}, "[1 0 -1], [0 1 1], [0 1 -1], [1 0 1]": {"HSE06": -215, "DD-r²SCAN": -222, "r²SCAN": -214}}}}], "levels": [{"transition": "(+1/0)", "above_the_valence_band_eV": {"HSE06": 0.56, "DD-r²SCAN": 0.94, "r²SCAN": 0.14}, "growth_of_its_distance_from_the_valence_band_meV_per_GPa": {"HSE06": 0, "DD-r²SCAN": -1, "r²SCAN": 0}, "growth_of_its_distance_from_the_conduction_band_meV_per_GPa": {"HSE06": 4, "DD-r²SCAN": 4, "r²SCAN": 4}}], "agreement_of_the_methods": "Each of the defect's volumes and slopes has 3 methods. Of the 14 that aren't close to zero, they agree on every sign, and their range is a median 4% of the largest size.", "series_in_HSE06": {"hydrostatic_pressure": {"volume_change_%": [-1.5, 0.0, 1.5], "pressure_GPa": [6.24, 0.0, -5.89], "band_gap_eV": [5.824, 5.805, 5.784], "charge_+1": {"change_in_formation_energy_meV": [415, 0, -406], "the_same_at_the_conduction_band_meV": [435, 0, -427], "mean_distance_from_S_to_its_4_nearest_B_Å": [1.786, 1.795, 1.804], "mean_distance_from_C_to_its_4_nearest_B_Å": [1.592, 1.601, 1.61]}, "charge_0": {"change_in_formation_energy_meV": [413, 0, -404], "mean_distance_from_S_to_its_4_nearest_B_Å": [1.77, 1.779, 1.787], "mean_distance_from_C_to_its_4_nearest_B_Å": [1.545, 1.552, 1.559]}, "(+1/0)_above_the_valence_band_eV": [0.554, 0.556, 0.558]}, "biaxial_strain_on_(0 0 1)_unless_another_is_named": {"strain_%": [-2.0, -1.0, 0.0, 1.0, 2.0], "stress_GPa": [-20.32, -9.8, 0.0, 9.12, 17.6], "volume_change_per_unit_strain": 1.56, "band_gap_eV": [5.566, 5.687, 5.805, 5.522, 5.257], "rise_of_the_valence_top_beyond_its_mean_slope_meV": [110, 52, 0, 95, 186], "what_spin–orbit_coupling_would_add_to_that_rise_meV": [-1, -1, 0, -8, -7], "charge_+1": {"plane": ["(0 0 1)", "(0 0 1)", null, "(0 1 0)", "(0 1 0)"], "change_in_formation_energy_meV": [836, 418, 0, -360, -724], "the_same_at_the_conduction_band_meV": [598, 300, 0, -643, -1271], "mean_distance_from_S_to_its_4_nearest_B_Å": [1.78, 1.788, 1.795, 1.805, 1.814], "mean_distance_from_C_to_its_4_nearest_B_Å": [1.583, 1.592, 1.601, 1.61, 1.619]}, "charge_0": {"plane": ["(0 0 1)", "(0 0 1)", null, "(0 1 0)", "(0 1 0)"], "change_in_formation_energy_meV": [865, 428, 0, -420, -831], "mean_distance_from_S_to_its_4_nearest_B_Å": [1.761, 1.77, 1.779, 1.788, 1.797], "mean_distance_from_C_to_its_4_nearest_B_Å": [1.539, 1.545, 1.552, 1.559, 1.567]}, "(+1/0)_above_the_valence_band_eV": [0.585, 0.566, 0.556, 0.496, 0.449]}, "uniaxial_stress_along_[1 1 0]_unless_another_is_named": {"strain_%": [-1.0, 0.0, 1.0], "stress_GPa": [-9.84, 0.0, 9.25], "volume_change_per_unit_strain": 0.79, "band_gap_eV": [5.718, 5.805, 5.655], "rise_of_the_valence_top_beyond_its_mean_slope_meV": [53, 0, 47], "what_spin–orbit_coupling_would_add_to_that_rise_meV": [-7, 0, -7], "charge_+1": {"direction": ["[1 -1 0]", null, "[1 1 0]"], "change_in_formation_energy_meV": [187, 0, -181], "the_same_at_the_conduction_band_meV": [101, 0, -331], "mean_distance_from_S_to_its_4_nearest_B_Å": [1.792, 1.795, 1.8], "mean_distance_from_C_to_its_4_nearest_B_Å": [1.597, 1.601, 1.606]}, "charge_0": {"direction": ["[1 -1 0]", null, "[1 1 0]"], "change_in_formation_energy_meV": [210, 0, -216], "mean_distance_from_S_to_its_4_nearest_B_Å": [1.774, 1.779, 1.783], "mean_distance_from_C_to_its_4_nearest_B_Å": [1.549, 1.552, 1.556]}, "(+1/0)_above_the_valence_band_eV": [0.579, 0.556, 0.522]}}, "run_times": ["HSE06 relaxation and search for lower states of the perfect supercell, in the DFT code (256 atoms): 29 s on one H200.", "HSE06 relaxation and search for lower states, in the DFT code, 2 runs (256 atoms): 31 to 37 s each on one H100.", "HSE06 relaxations and searches for lower states under strain of the perfect supercell, in the DFT code (256 atoms): 44 s on one H100.", "HSE06 relaxations and searches for lower states under strain of the perfect supercell, in the DFT code, 4 runs (256 atoms): 42 to 103 s each on one H200.", "HSE06 relaxations and searches for lower states under strain, in the DFT code, 2 runs (256 atoms): 164 to 209 s each on one H100.", "DD-r²SCAN relaxation and search for lower states of the perfect supercell, in the DFT code (256 atoms): 29 s on one H200.", "DD-r²SCAN relaxation and search for lower states, in the DFT code, 2 runs (256 atoms): 34 to 38 s each on one H100.", "r²SCAN relaxation and search for lower states of the perfect supercell, in the DFT code (256 atoms): 100 s on 8 vCPUs (AMD EPYC).", "r²SCAN relaxation and search for lower states, in the DFT code, 2 runs (256 atoms): 145 to 207 s each on 8 vCPUs (AMD EPYC 9755)."]}